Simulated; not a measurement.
{"material": "Ia-3 Dy₂O₃(110) on I23 Bi₁₂GeO₂₀(110)", "family": "junctions of semiconductors and insulators", "design": {"substrate": "Bi12GeO20", "film": "Dy2O3", "fit": 1}, "method": "One abrupt interface between two stoichiometric slabs in vacuum, at 0 K, with the film strained to the substrate. Indices are on the axes of each space group's standard setting. Each crystal was relaxed beforehand in r²SCAN+rVV10 in VASP. The learned potential PET-MAD ranked its faces and endings, and with D3 chose the arrangement, and but for magnetic metals and some other magnets set the film's thinning and inner displacements and each slab's far face, which DFT holds as they are. r²SCAN+rVV10 in our DFT code (PAW, 480 eV, dipole correction) relaxed up to 6 Å on each side of the interface, and the same atoms of each slab alone, for up to three pairs of endings. The values are those of the pair with the highest work of separation less the cost of its two cuts, which is the potential's less what the bare slabs gain in DFT. Band edges are those of the unstrained bulk crystals in HSE06, plus any spin–orbit shift, lined up by the atoms' potentials in each slab's middle, and followed to the interface along any field there. The spin–orbit shifts of Bi₁₂GeO₂₀ are HSE06's own, on that build. They're how far the whole zone's edges move, against the mean potential, when the coupling is turned on. The spin–orbit shifts of Dy₂O₃ are from r²SCAN in VASP.", "check_against_measurements": {"summary": "The valence offsets were compared with published measurements on 103 pairs, whatever face was measured, and the conduction offsets on 40, many of them derived from measured gaps. They were 0.91 and 0.93 eV off (root mean square). Half of the valence offsets were within 0.38 eV, but 19 missed by over 1 eV, and the worst by 3.9 eV. Sorted afterwards, those with a face that is said to be made neutral by a partly filled plane, or with a warning of a field, did no better than predicting no change, and those with a gap of over 6 eV were about 1.2 eV off. The work and the dipole are unchecked. About a fifth of the library was added after this comparison: most of its magnets, ordered alloys and semimetals, every crystal of over 24 atoms, and those with Pr, Nd or a noble gas.", "properties": {"valence offset": {"bar": "missed, with a mean error in a change of 0.92 eV, against a bar of 0.35 and 1.76 for predicting no change", "least_change_taken_as_resolved": "0.95 eV"}, "conduction offset": {"bar": "missed, with a mean error in a change of 0.70 eV, against a bar of 0.35 and 1.42 for predicting no change", "least_change_taken_as_resolved": "0.95 eV"}}}, "known_limit": "Where our DFT code holds a lanthanide's 4f shell in the core, it uses pslibrary's PAW files with an added f projector. That projector was set by agreement with VASP, so a repeat in VASP isn't wholly independent.", "warnings": ["The 4f electrons of Dy are held in the core, as for a trivalent atom, by pslibrary's PAW files with an added f projector that was set by agreement with VASP.", "Only those faces of Bi₁₂GeO₂₀ that have small cells were tried, so it may have one of lower energy.", "Only those faces of Dy₂O₃ that have small cells were tried, so it may have one of lower energy.", "Nothing tests how far the two crystals would react in time, or whether this interface could be grown. Other faces, endings or oxygen contents can give very different values."], "caution": "Some of these results are doubtful; see the notes after them.", "substrate": {"formula": "Bi12GeO20", "space_group": "I23", "lattice_lengths_A": [10.113, 10.113, 10.113], "face": "(110)", "cells_in_the_ending": 1, "outer_planes_before_relaxing": "Bi, O₄ at 0.9 Å, Bi₂ at 1.3 Å, O₂ at 1.8 Å (the cut goes through a plane of Bi₂, and leaves it partly filled, with Bi)", "on_the_relaxed_bare_face": "each element's outermost atom lies at a depth of 0.0 Å for Bi, 0.3 Å for O and 3.3 Å for Ge", "hse06_gap_eV": 3.22, "r2scan_rvv10_gap_without_spin_orbit_coupling_eV": 2.82, "spin_orbit_coupling_included": true, "bare_ionisation_energy_eV": 6.24, "bare_electron_affinity_eV": 3.02}, "film": {"formula": "Dy2O3", "space_group": "Ia-3", "lattice_lengths_A": null, "face": "(110)", "cells_in_the_ending": 1, "outer_planes_before_relaxing": "Dy₃O₃, DyO₃ at 0.4 Å, DyO₃ at 1.9 Å, Dy₃O₂ at 2.2 Å", "on_the_relaxed_bare_face": "each element's outermost atom lies at a depth of 0.0 Å for O and 0.0 Å for Dy", "note": "The lattice lengths are the unstrained crystal's, and the bare levels the strained film's.", "hse06_gap_eV": 5.49, "r2scan_rvv10_gap_without_spin_orbit_coupling_eV": 4.43, "spin_orbit_coupling_included": true, "bare_ionisation_energy_eV": 5.8, "bare_electron_affinity_eV": 0.31}, "fit": null, "values": {"valence_offset_eV": -0.22, "conduction_offset_eV": 2.05, "work_of_separation_J_per_m2": 1.32, "shortest_distance_across_A": 2.18, "interface_dipole_eV": -0.67, "alignment": "straddling (type I), with the lower conduction edge in Bi₁₂GeO₂₀ and the higher valence edge in Bi₁₂GeO₂₀"}, "standard_errors": {"valence_offset_eV": 0.23, "conduction_offset_eV": 0.23, "interface_dipole_eV": 0.11}, "definitions": {"valence_offset_eV": "The film's valence edge less the substrate's.", "conduction_offset_eV": "The film's conduction edge less the substrate's.", "work_of_separation_J_per_m2": "The energy to part the interface into two relaxed slabs, with the film still strained.", "shortest_distance_across_A": "The shortest distance between an atom of the substrate and one of the film.", "interface_dipole_eV": "How far joining raises the film's levels against the substrate's, from where a common vacuum level puts them.", "standard_errors": "Rough allowances for tied endings, a field in a slab, charge in r²SCAN's bands or a semimetal's gap on the k-mesh. They aren't statistical, and leave out the method's own error."}, "search": ["the learned potential PET-MAD, with D3's dispersion, relaxed 64 placings of 2 pairs of endings, and has a work of separation of 1.32 J/m² for this one", "Bi₁₂GeO₂₀ ends, before relaxing and in one cell of its face, in Bi, O₄ at 0.9 Å, Bi₂ at 1.3 Å, O₂ at 1.8 Å (the cut goes through a plane of Bi₂, and leaves it partly filled, with Bi)", "Dy₂O₃ ends, before relaxing and in one cell of its face, in Dy₃O₃, DyO₃ at 0.4 Å, DyO₃ at 1.9 Å, Dy₃O₂ at 2.2 Å", "the potential has no spin, and was given Y in place of Dy"], "other_endings": ["in the same DFT with Dy₂O₃ ending in DyO₃, Dy₃O₂ at 0.4 Å, O at 0.6 Å, Dy₃O₃ at 2.1 Å, which ranks 0.01 J/m² behind: valence offset −0.69 eV, conduction offset +1.58 eV, dipole −0.89 eV and work of separation 1.31 J/m², with a bare ionisation energy of 6.04 eV for Dy₂O₃ and O–Bi nearest across (its joined cell's furthest atom, of O, moved 1.36 Å; less sure, for a rearranged joined cell)", "another pair of endings ties with the first, in this ranking or in the potential's alone, so its values could have come first"], "bonding": "shortest distance across 2.18 Å (O–Bi, the film's atom first); contacts within 1.17 times their covalent radii and 0.7 Å of both atoms' shortest: O–Bi 2.8 per nm² at 2.18–2.35 Å, Dy–O 5.5 per nm² at 2.23–2.49 Å", "structure": {"cell_A": [[8.758, 0.0, 0.0], [-2.919, 8.257, 0.0], [0.0, 0.0, 53.76]], "symbols": "Bi O O O O Bi Bi O O O Bi Bi Bi O Ge O O O O O Bi Bi Bi O O O Bi Bi O O O O Bi Bi O O O O Bi Bi O O O Bi Bi Bi O Ge O O O O O Bi Bi Bi O O O Bi Bi O O O O Bi Bi O O O O Bi Bi O O O Bi Bi Bi O Ge O O O O O Bi Bi Bi O O O Bi Bi O O O O Bi O Dy O O Dy Dy O O Dy O Dy O O O Dy Dy O O O Dy O Dy O O Dy Dy O O Dy O Dy O O O Dy Dy O O O Dy O Dy O O Dy Dy O O Dy O Dy O O O Dy Dy O O O Dy O Dy O O Dy Dy O O Dy O Dy O O O Dy Dy O O O Dy O Dy O O Dy Dy O O Dy O Dy O O O Dy Dy O O O Dy", "substrate_atoms": 99, "positions_from_the_learned_potential_A": [[3.99, 3.89, 6.54], [4.58, 6.09, 6.84], [2.21, 4.74, 7.14], [-1.0, 3.81, 7.23], [2.11, 8.01, 7.38], [6.62, 5.68, 7.68], [2.96, 0.21, 7.73], [3.49, 2.21, 7.89], [5.25, 4.15, 8.32], [0.71, 0.89, 8.5], [2.96, 6.45, 8.36], [0.62, 3.51, 8.48], [6.08, 2.1, 8.84], [0.5, 5.67, 9.01], [0.04, 0.05, 9.86], [7.04, 0.07, 9.9], [6.38, 6.57, 9.76], [3.36, 0.03, 9.84], [7.62, 3.2, 9.93], [5.09, 2.38, 10.71], [0.08, 6.32, 10.93], [2.97, 1.86, 11.02], [4.88, 4.93, 11.25], [0.63, 0.74, 11.37], [2.17, 6.31, 11.54], [0.75, 4.04, 11.76], [-0.93, 2.83, 12.06], [3.04, 8.07, 12.27], [6.61, 4.65, 12.42], [3.51, 0.58, 12.59], [3.69, 3.74, 12.64], [4.7, 6.64, 12.68], [-2.16, 7.54, 13.42], [1.99, 4.6, 13.5], [1.78, 2.51, 14.23], [8.13, 0.59, 14.27], [2.29, 7.63, 14.32], [-0.74, 3.65, 14.5], [3.67, 1.43, 14.64], [5.9, 4.19, 14.86], [6.43, 6.19, 15.18], [2.29, 0.03, 15.35], [3.51, 4.96, 15.59], [0.12, 2.15, 15.67], [3.67, 7.55, 15.89], [0.12, 6.29, 16.0], [6.43, 1.49, 16.18], [2.92, 4.13, 17.03], [1.15, 4.13, 17.03], [3.51, 2.46, 17.03], [6.35, 4.13, 17.03], [1.78, 7.36, 17.03], [-0.74, 6.56, 17.89], [5.9, 2.21, 18.07], [5.89, 5.98, 18.18], [1.99, 0.83, 18.39], [3.51, 4.96, 18.48], [-0.74, 2.17, 18.71], [3.69, 8.13, 18.89], [1.99, 6.96, 19.21], [0.12, 3.94, 19.43], [3.69, 0.52, 19.57], [6.43, 4.71, 19.74], [-2.15, 7.86, 19.79], [1.78, 2.51, 19.83], [3.67, 3.41, 20.57], [7.83, 0.47, 20.65], [4.7, 6.64, 21.38], [2.29, 4.72, 21.42], [-0.63, 3.5, 21.48], [2.18, 7.78, 21.65], [6.59, 5.55, 21.79], [2.98, 0.06, 22.01], [3.61, 2.04, 22.33], [5.2, 4.19, 22.56], [0.5, 0.91, 22.7], [3.04, 6.24, 22.82], [0.74, 3.43, 23.04], [5.93, 2.24, 23.13], [0.53, 5.62, 23.31], [0.03, 0.06, 24.18], [4.08, 8.17, 24.23], [-2.22, 6.7, 24.11], [3.37, 0.01, 24.18], [-1.06, 3.33, 24.32], [5.18, 2.24, 25.04], [-0.05, 6.46, 25.16], [3.03, 1.95, 25.5], [5.15, 5.14, 26.06], [0.52, 0.97, 25.57], [2.1, 6.28, 25.67], [0.9, 3.09, 27.16], [7.72, 2.61, 26.4], [2.97, 8.07, 26.22], [6.89, 4.59, 27.15], [3.67, 0.58, 26.93], [3.74, 3.7, 26.77], [4.42, 6.77, 27.29], [2.19, 4.54, 28.04], [6.08, 3.72, 47.22], [-2.13, 8.13, 47.09], [0.29, 1.98, 47.16], [2.99, 5.39, 47.06], [6.75, 1.72, 46.89], [0.99, 5.91, 46.8], [-1.12, 6.23, 47.06], [4.57, 1.37, 46.67], [4.03, 3.58, 46.65], [4.63, 7.88, 46.6], [6.94, 4.74, 45.48], [1.59, 7.08, 45.13], [1.55, 0.3, 45.13], [0.42, 4.63, 45.18], [0.73, 2.46, 45.04], [3.73, 6.62, 45.08], [2.85, 2.88, 44.84], [7.21, 2.52, 44.9], [4.84, 4.76, 44.9], [3.73, 0.81, 44.72], [4.59, 7.85, 43.4], [0.74, 5.88, 43.32], [-1.54, 5.68, 43.33], [4.86, 1.81, 43.11], [3.88, 3.78, 43.06], [-1.98, 7.89, 43.06], [2.88, 5.72, 43.01], [0.5, 1.85, 42.84], [6.98, 1.65, 42.8], [0.21, 7.92, 42.73], [4.02, 6.75, 41.4], [2.9, 2.76, 41.27], [0.52, 5.03, 41.25], [4.87, 4.66, 41.24], [-1.75, 5.11, 41.12], [4.02, 0.9, 41.12], [7.29, 2.95, 41.0], [6.17, 7.23, 40.98], [6.15, 0.46, 40.96], [0.79, 2.85, 40.84], [0.26, 7.91, 39.49], [3.75, 3.93, 39.45], [3.18, 6.14, 39.4], [0.21, 1.43, 39.24], [0.95, 5.83, 39.17], [6.79, 1.7, 39.17], [4.61, 1.98, 39.1], [-1.28, 5.52, 38.94], [-1.86, 7.74, 38.89], [1.64, 3.76, 38.85], [4.03, 0.56, 37.5], [7.42, 2.95, 37.38], [4.48, 4.44, 37.36], [6.28, 0.46, 37.34], [3.65, 6.55, 37.22], [0.79, 2.51, 37.22], [5.78, 7.0, 37.1], [1.38, 6.63, 37.08], [1.91, 0.65, 37.07], [6.63, 4.91, 36.94], [1.68, 3.73, 35.6], [6.6, 1.76, 35.55], [4.31, 1.56, 35.5], [-0.99, 5.93, 35.34], [-1.97, 7.9, 35.28], [3.87, 3.77, 35.27], [-0.04, 1.6, 35.21], [3.42, 5.97, 35.05], [1.13, 5.78, 35.0], [6.05, 3.81, 34.95], [1.11, 2.64, 33.59], [5.84, 6.85, 33.5], [6.36, 0.9, 33.48], [1.97, 0.54, 33.49], [4.09, 0.99, 33.32], [6.96, 4.99, 33.28], [1.45, 7.09, 33.18], [3.27, 3.12, 33.19], [0.34, 4.61, 33.15], [3.71, 6.97, 33.07], [6.12, 3.75, 31.65], [-2.01, 8.01, 31.72], [0.24, 1.97, 31.64], [3.14, 5.6, 31.43], [6.76, 1.69, 31.39], [0.95, 5.86, 31.28], [-1.24, 6.05, 31.24], [4.51, 1.39, 31.12], [3.99, 3.63, 31.07], [4.64, 7.91, 31.14], [6.96, 4.56, 29.55], [1.78, 7.12, 29.48], [1.62, 0.26, 29.68], [0.47, 4.4, 29.68], [0.62, 2.19, 29.46], [3.91, 6.74, 29.54], [2.76, 2.87, 29.32], [7.19, 2.31, 29.26], [4.83, 4.86, 29.39], [3.61, 0.71, 29.16]], "relaxed_positions_A": [[3.99, 3.89, 6.54], [4.58, 6.09, 6.84], [2.21, 4.74, 7.14], [-1.0, 3.81, 7.23], [2.11, 8.01, 7.38], [6.62, 5.68, 7.68], [2.96, 0.21, 7.73], [3.49, 2.21, 7.89], [5.25, 4.15, 8.32], [0.71, 0.89, 8.5], [2.96, 6.45, 8.36], [0.62, 3.51, 8.48], [6.08, 2.1, 8.84], [0.5, 5.67, 9.01], [0.04, 0.05, 9.86], [7.04, 0.07, 9.9], [6.38, 6.57, 9.76], [3.36, 0.03, 9.84], [7.62, 3.2, 9.93], [5.09, 2.38, 10.71], [0.08, 6.32, 10.93], [2.97, 1.86, 11.02], [4.88, 4.93, 11.25], [0.63, 0.74, 11.37], [2.17, 6.31, 11.54], [0.75, 4.04, 11.76], [-0.93, 2.83, 12.06], [3.04, 8.07, 12.27], [6.61, 4.65, 12.42], [3.51, 0.58, 12.59], [3.69, 3.74, 12.64], [4.7, 6.64, 12.68], [-2.16, 7.54, 13.42], [1.99, 4.6, 13.5], [1.78, 2.51, 14.23], [8.13, 0.59, 14.27], [2.29, 7.63, 14.32], [-0.74, 3.65, 14.5], [3.67, 1.43, 14.64], [5.9, 4.19, 14.86], [6.43, 6.19, 15.18], [2.29, 0.03, 15.35], [3.51, 4.96, 15.59], [0.12, 2.15, 15.67], [3.67, 7.55, 15.89], [0.12, 6.29, 16.0], [6.43, 1.49, 16.18], [2.92, 4.13, 17.03], [1.15, 4.13, 17.03], [3.51, 2.46, 17.03], [6.35, 4.13, 17.03], [1.78, 7.36, 17.03], [-0.74, 6.56, 17.89], [5.9, 2.21, 18.07], [5.89, 5.98, 18.18], [1.99, 0.83, 18.39], [3.51, 4.96, 18.48], [-0.74, 2.17, 18.71], [3.69, 8.13, 18.89], [1.99, 6.96, 19.21], [0.12, 3.94, 19.43], [3.69, 0.52, 19.57], [6.43, 4.71, 19.74], [-2.15, 7.86, 19.79], [1.78, 2.51, 19.83], [3.67, 3.41, 20.57], [7.83, 0.47, 20.65], [4.7, 6.64, 21.38], [2.29, 4.72, 21.42], [-0.63, 3.5, 21.48], [2.18, 7.78, 21.65], [6.59, 5.55, 21.79], [2.98, 0.06, 22.01], [3.61, 2.04, 22.32], [5.2, 4.19, 22.54], [0.49, 0.91, 22.69], [3.03, 6.24, 22.82], [0.74, 3.44, 23.04], [5.94, 2.24, 23.13], [0.54, 5.62, 23.32], [0.03, 0.06, 24.17], [4.07, 8.19, 24.24], [-2.22, 6.7, 24.09], [3.36, 0.01, 24.17], [-1.07, 3.33, 24.31], [5.18, 2.28, 25.03], [-0.05, 6.47, 25.16], [3.02, 1.96, 25.49], [5.15, 5.09, 26.04], [0.52, 0.97, 25.56], [2.12, 6.29, 25.63], [0.9, 3.09, 27.14], [7.72, 2.61, 26.39], [2.99, 8.05, 26.22], [6.9, 4.58, 27.15], [3.65, 0.57, 26.9], [3.73, 3.68, 26.76], [4.44, 6.75, 27.25], [2.18, 4.54, 28.04], [6.09, 3.72, 47.18], [-2.12, 8.13, 47.05], [0.29, 1.98, 47.12], [3.0, 5.39, 47.02], [6.76, 1.72, 46.85], [1.0, 5.91, 46.76], [-1.11, 6.23, 47.02], [4.57, 1.37, 46.63], [4.04, 3.58, 46.61], [4.63, 7.88, 46.56], [6.94, 4.74, 45.44], [1.6, 7.08, 45.09], [1.56, 0.3, 45.09], [0.43, 4.63, 45.14], [0.74, 2.46, 45.0], [3.74, 6.62, 45.04], [2.86, 2.88, 44.8], [7.22, 2.52, 44.86], [4.85, 4.76, 44.85], [3.74, 0.81, 44.68], [4.6, 7.84, 43.36], [0.75, 5.88, 43.28], [-1.53, 5.68, 43.28], [4.87, 1.81, 43.07], [3.89, 3.78, 43.02], [-1.97, 7.89, 43.01], [2.89, 5.72, 42.97], [0.5, 1.85, 42.8], [6.99, 1.65, 42.76], [0.22, 7.92, 42.69], [4.03, 6.75, 41.36], [2.91, 2.76, 41.23], [0.53, 5.03, 41.21], [4.88, 4.66, 41.2], [-1.74, 5.11, 41.07], [4.03, 0.89, 41.07], [7.3, 2.95, 40.96], [6.18, 7.23, 40.94], [6.16, 0.46, 40.92], [0.8, 2.84, 40.8], [0.27, 7.9, 39.45], [3.76, 3.93, 39.41], [3.19, 6.14, 39.36], [0.22, 1.43, 39.2], [0.95, 5.83, 39.13], [6.8, 1.7, 39.13], [4.62, 1.98, 39.06], [-1.27, 5.52, 38.9], [-1.85, 7.74, 38.85], [1.65, 3.76, 38.81], [4.04, 0.56, 37.46], [7.43, 2.95, 37.34], [4.49, 4.44, 37.32], [6.29, 0.46, 37.3], [3.66, 6.55, 37.18], [0.8, 2.51, 37.18], [5.79, 7.0, 37.06], [1.38, 6.63, 37.04], [1.92, 0.65, 37.02], [6.64, 4.91, 36.9], [1.69, 3.73, 35.56], [6.61, 1.76, 35.51], [4.32, 1.56, 35.46], [-0.98, 5.93, 35.3], [-1.96, 7.89, 35.23], [3.87, 3.77, 35.23], [-0.03, 1.6, 35.17], [3.43, 5.97, 35.0], [1.14, 5.78, 34.96], [6.06, 3.81, 34.91], [1.12, 2.64, 33.56], [5.85, 6.85, 33.46], [6.37, 0.89, 33.44], [1.98, 0.55, 33.45], [4.1, 0.99, 33.29], [6.97, 4.99, 33.25], [1.46, 7.09, 33.15], [3.27, 3.13, 33.15], [0.35, 4.62, 33.1], [3.71, 6.97, 33.04], [6.12, 3.75, 31.61], [-2.01, 8.01, 31.69], [0.24, 1.97, 31.61], [3.15, 5.61, 31.38], [6.76, 1.69, 31.36], [0.95, 5.87, 31.26], [-1.25, 6.04, 31.2], [4.53, 1.39, 31.1], [3.99, 3.63, 31.04], [4.65, 7.91, 31.11], [6.96, 4.55, 29.54], [1.79, 7.12, 29.44], [1.66, 0.26, 29.66], [0.49, 4.4, 29.66], [0.62, 2.18, 29.44], [3.92, 6.74, 29.52], [2.76, 2.87, 29.3], [7.19, 2.32, 29.23], [4.83, 4.84, 29.34], [3.63, 0.72, 29.12]], "largest_force_eV_per_A": 0.024}, "notes_on_the_results": {"warnings": ["Bi₁₂GeO₂₀'s bare levels, and so the dipole, are those of its partly filled plane, and may be far from a real surface's. So may the line-up, where the crystals hardly bond.", "In the slab of Dy₂O₃, the elements' potentials have shifted from the bulk's by amounts that differ by 0.31 eV, and their mean places its edges.", "The joined cell has rearranged, moving an atom of O in Bi₁₂GeO₂₀ by 1.4 Å, and another search could end elsewhere.", "The comparison with measurements had no search of the whole zone, and took every spin–orbit shift from r²SCAN, so it doesn't test how the edges of Bi₁₂GeO₂₀ are found here."], "why_null": "Values of lattice_lengths_A and fit that aren't known to be sound are left out."}, "run_times": ["structure search with the learned potential PET-MAD and D3 (199 atoms): 822 s on 16 vCPUs (AMD EPYC).", "r²SCAN+rVV10 potentials and edges of a bulk crystal in our DFT code, 2 runs (33 to 40 atoms): 9 to 10 s each on 16 vCPUs (AMD EPYC).", "HSE06 band edges of a bulk crystal in our DFT code (33 atoms): 19 s on 60 vCPUs (AMD EPYC).", "HSE06 band edges of a bulk crystal in our DFT code (40 atoms): 116 s on 60 vCPUs (AMD EPYC).", "r²SCAN+rVV10 relaxation of a slab in our DFT code, 5 runs (99 to 199 atoms): 57 to 765 s each on 16 vCPUs (AMD EPYC, Intel Xeon).", "r²SCAN+rVV10 single point of a slab in our DFT code, 2 runs (199 atoms): 229 to 268 s each on 60 vCPUs (Intel Xeon).", "r²SCAN+rVV10 single point of a slab in our DFT code, 3 runs (99 to 100 atoms): 65 to 180 s each on 16 vCPUs (AMD EPYC, Intel Xeon).", "HSE06 band edges of Bi₁₂GeO₂₀, at listed points and over the zone, in our DFT code (33 atoms): 41 s on 16 vCPUs (AMD EPYC).", "HSE06 band edges of Bi₁₂GeO₂₀ over the zone, without and with spin–orbit coupling, each started from r²SCAN, in our DFT code (33 atoms): 782 s on 16 vCPUs (Intel Xeon).", "HSE06 band edges of Dy₂O₃, at listed points and over the zone, in our DFT code (40 atoms): 27 s on 16 vCPUs (AMD EPYC)."]}